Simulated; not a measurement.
{"series": "Mg clusters on bare GaAs(110)", "what_changes": "the number of atoms", "about": "These values are gathered from the members' own records, and the series may have further members that aren't given here. A pair of members is compared in the methods that have both. The methods disagree on it if two put it in opposite orders, each by more than any stated margin, and it's otherwise too close to tell if one is within that margin. Signs are counted likewise. A percentage is null where the mean size is within the margin. Agreement between methods doesn't show that they're right.", "quantities": [{"quantity": "heaped less flat, for the whole cluster (positive if flat is lower), in eV", "methods_and_checks": ["Slab DFT in our DFT code, on the lowest flat and heaped clusters that a search with learned potentials and DFT found. Each semilocal method relaxed those, and any hybrid's or VASP's values are single points. A positive binding is a gain. One that breaks or much stretches a bond of the slab counts as reacted, and is used only where no other was found, or where most clusters react. A cluster is heaped if an atom sits on top of others, or stands over 1.2 Å above one and clearly further from the slab, so an upright one counts. Any other is called flat, and can be tilted, puckered or even three-dimensional. Either may be a saddle. This method missed our own marks against measurements. In r²SCAN+rVV10, dimers' binding on metals had a median error of 47% (0.09 eV; always guessing the measured median gives 34%), too strong in 6 of 14, with the right sign in 10 of 11 changes over 0.1 eV. Lone atoms' binding, nearly all on metals, had a median error of 26% (0.53 eV; always guessing the measured median gives 15%), too strong in 21 of 26, with the right sign in 48 of 62 changes over 0.1 eV. Whether the flat cluster of six is the lower gave the observed wetting in 50 of 59 pairs, and wrongly said 'wets' in 9 and 'does not wet' in 0, while guessing that metals alone are wetted gets 50. No nitride, silica or passivated face was among these. The search can miss a form's lowest cluster, and the slab, its mesh or a sheet's cell can be too small. A search of twice the effort from another seed, on 25 random pairs whose surface mostly stays intact, ended over 0.1 eV lower for 8 of 129 structures and as much higher for 1 (by at most 1.2 eV, or 11% of that one's binding against free atoms). It found 6 forms that the first hadn't, and missed 3. With a denser mesh (and a metal one layer thicker) or a wider sheet, the binding per atom of 12 clusters of four against free atoms moved by at most 0.09 eV (2%). Heaped less flat moved by at most 0.11 eV (10% of its mean size), but for one case whose new search missed the lowest heap, by 2.0 eV."], "members": [{"member": "2 atoms", "r²SCAN+rVV10": 0.84, "PBEsol": 0.8, "rev-vdW-DF2": 0.57, "HSE06+D3(BJ)": 0.73}, {"member": "3 atoms", "note": "Its flat form's atoms differ in height by 0.9 Å, so that form isn't a level layer. Its own record lists doubts.", "r²SCAN+rVV10": 1.73, "PBEsol": 1.59, "rev-vdW-DF2": 1.46}, {"member": "4 atoms", "note": "Its flat form's atoms differ in height by 1.6 Å, so that form isn't a level layer. Its own record lists doubts.", "r²SCAN+rVV10": 1.58, "PBEsol": 1.35, "rev-vdW-DF2": 1.32, "HSE06+D3(BJ)": 1.59}, {"member": "5 atoms", "note": "Its flat form's atoms differ in height by 1.3 Å, so that form isn't a level layer. Its own record lists doubts.", "r²SCAN+rVV10": 1.47}, {"member": "6 atoms", "note": "Its flat form's atoms differ in height by 2.0 Å, so that form isn't a level layer. Its own record lists doubts.", "r²SCAN+rVV10": 0.67, "PBEsol": 0.6, "rev-vdW-DF2": 0.6, "HSE06+D3(BJ)": 0.66}], "agreement": {"margin": 0.05, "all methods": {"on_each_member's_sign": {"agree": 4, "disagree": 0}, "on_each_pair's_order": {"agree": 5, "disagree": 0, "too_close_to_tell": 1}}, "PBEsol against r²SCAN+rVV10": {"on_each_member's_sign": {"agree": 4, "disagree": 0}, "on_each_pair's_order": {"agree": 6, "disagree": 0}, "mean_difference": -0.12, "mean_absolute_difference_as_percent_of_the_mean_size": 10.0, "mean_absolute_difference_in_changes_between_members_as_percent_of_their_mean_size": 16.3}, "rev-vdW-DF2 against r²SCAN+rVV10": {"on_each_member's_sign": {"agree": 4, "disagree": 0}, "on_each_pair's_order": {"agree": 5, "disagree": 0, "too_close_to_tell": 1}, "mean_difference": -0.218, "mean_absolute_difference_as_percent_of_the_mean_size": 18.0, "mean_absolute_difference_in_changes_between_members_as_percent_of_their_mean_size": 15.6}, "HSE06+D3(BJ) against r²SCAN+rVV10": {"on_each_member's_sign": {"agree": 3, "disagree": 0}, "on_each_pair's_order": {"agree": 3, "disagree": 0}, "mean_difference": -0.0367, "mean_absolute_difference_as_percent_of_the_mean_size": 4.2, "mean_absolute_difference_in_changes_between_members_as_percent_of_their_mean_size": 13.2}}}, {"quantity": "binding of the last atom, against a lone adatom, in eV", "methods_and_checks": ["Slab DFT in our DFT code, on the lowest flat and heaped clusters that a search with learned potentials and DFT found. Each semilocal method relaxed those, and any hybrid's or VASP's values are single points. A positive binding is a gain. One that breaks or much stretches a bond of the slab counts as reacted, and is used only where no other was found, or where most clusters react. A cluster is heaped if an atom sits on top of others, or stands over 1.2 Å above one and clearly further from the slab, so an upright one counts. Any other is called flat, and can be tilted, puckered or even three-dimensional. Either may be a saddle. This method missed our own marks against measurements. In r²SCAN+rVV10, dimers' binding on metals had a median error of 47% (0.09 eV; always guessing the measured median gives 34%), too strong in 6 of 14, with the right sign in 10 of 11 changes over 0.1 eV. Lone atoms' binding, nearly all on metals, had a median error of 26% (0.53 eV; always guessing the measured median gives 15%), too strong in 21 of 26, with the right sign in 48 of 62 changes over 0.1 eV. Whether the flat cluster of six is the lower gave the observed wetting in 50 of 59 pairs, and wrongly said 'wets' in 9 and 'does not wet' in 0, while guessing that metals alone are wetted gets 50. No nitride, silica or passivated face was among these. The search can miss a form's lowest cluster, and the slab, its mesh or a sheet's cell can be too small. A search of twice the effort from another seed, on 25 random pairs whose surface mostly stays intact, ended over 0.1 eV lower for 8 of 129 structures and as much higher for 1 (by at most 1.2 eV, or 11% of that one's binding against free atoms). It found 6 forms that the first hadn't, and missed 3. With a denser mesh (and a metal one layer thicker) or a wider sheet, the binding per atom of 12 clusters of four against free atoms moved by at most 0.09 eV (2%). Heaped less flat moved by at most 0.11 eV (10% of its mean size), but for one case whose new search missed the lowest heap, by 2.0 eV."], "members": [{"member": "2 atoms", "r²SCAN+rVV10": -0.34, "PBEsol": -0.27, "rev-vdW-DF2": -0.32, "HSE06+D3(BJ)": -0.28}, {"member": "3 atoms", "note": "Its flat form's atoms differ in height by 0.9 Å, so that form isn't a level layer. Its own record lists doubts.", "r²SCAN+rVV10": 0.36, "PBEsol": 0.31, "rev-vdW-DF2": 0.33}, {"member": "4 atoms", "note": "Its flat form's atoms differ in height by 1.6 Å, so that form isn't a level layer. Its own record lists doubts.", "r²SCAN+rVV10": -0.12, "PBEsol": -0.17, "rev-vdW-DF2": -0.2}, {"member": "5 atoms", "note": "Its flat form's atoms differ in height by 1.3 Å, so that form isn't a level layer. Its own record lists doubts.", "r²SCAN+rVV10": 0.59, "PBEsol": 0.49, "rev-vdW-DF2": 0.42}, {"member": "6 atoms", "note": "Its flat form's atoms differ in height by 2.0 Å, so that form isn't a level layer. Its own record lists doubts.", "r²SCAN+rVV10": 0.0, "PBEsol": 0.01, "rev-vdW-DF2": 0.0}], "agreement": {"margin": 0.05, "all methods": {"on_each_member's_sign": {"agree": 4, "disagree": 0, "too_close_to_tell": 1}, "on_each_pair's_order": {"agree": 10, "disagree": 0}}, "PBEsol against r²SCAN+rVV10": {"on_each_member's_sign": {"agree": 4, "disagree": 0, "too_close_to_tell": 1}, "on_each_pair's_order": {"agree": 10, "disagree": 0}, "mean_difference": -0.024, "mean_absolute_difference_as_percent_of_the_mean_size": 19.9, "mean_absolute_difference_in_changes_between_members_as_percent_of_their_mean_size": 17.1}, "rev-vdW-DF2 against r²SCAN+rVV10": {"on_each_member's_sign": {"agree": 4, "disagree": 0, "too_close_to_tell": 1}, "on_each_pair's_order": {"agree": 10, "disagree": 0}, "mean_difference": -0.052, "mean_absolute_difference_as_percent_of_the_mean_size": 21.3, "mean_absolute_difference_in_changes_between_members_as_percent_of_their_mean_size": 19.7}}}, {"quantity": "energy per atom over the bulk metal, in eV", "methods_and_checks": ["Slab DFT in our DFT code, on the lowest flat and heaped clusters that a search with learned potentials and DFT found. Each semilocal method relaxed those, and any hybrid's or VASP's values are single points. A positive binding is a gain. One that breaks or much stretches a bond of the slab counts as reacted, and is used only where no other was found, or where most clusters react. A cluster is heaped if an atom sits on top of others, or stands over 1.2 Å above one and clearly further from the slab, so an upright one counts. Any other is called flat, and can be tilted, puckered or even three-dimensional. Either may be a saddle. This method missed our own marks against measurements. In r²SCAN+rVV10, dimers' binding on metals had a median error of 47% (0.09 eV; always guessing the measured median gives 34%), too strong in 6 of 14, with the right sign in 10 of 11 changes over 0.1 eV. Lone atoms' binding, nearly all on metals, had a median error of 26% (0.53 eV; always guessing the measured median gives 15%), too strong in 21 of 26, with the right sign in 48 of 62 changes over 0.1 eV. Whether the flat cluster of six is the lower gave the observed wetting in 50 of 59 pairs, and wrongly said 'wets' in 9 and 'does not wet' in 0, while guessing that metals alone are wetted gets 50. No nitride, silica or passivated face was among these. The search can miss a form's lowest cluster, and the slab, its mesh or a sheet's cell can be too small. A search of twice the effort from another seed, on 25 random pairs whose surface mostly stays intact, ended over 0.1 eV lower for 8 of 129 structures and as much higher for 1 (by at most 1.2 eV, or 11% of that one's binding against free atoms). It found 6 forms that the first hadn't, and missed 3. With a denser mesh (and a metal one layer thicker) or a wider sheet, the binding per atom of 12 clusters of four against free atoms moved by at most 0.09 eV (2%). Heaped less flat moved by at most 0.11 eV (10% of its mean size), but for one case whose new search missed the lowest heap, by 2.0 eV."], "members": [{"member": "2 atoms", "r²SCAN+rVV10": 0.35, "PBEsol": 0.33, "rev-vdW-DF2": 0.24}, {"member": "3 atoms", "note": "Its flat form's atoms differ in height by 0.9 Å, so that form isn't a level layer. Its own record lists doubts.", "r²SCAN+rVV10": 0.18, "PBEsol": 0.18, "rev-vdW-DF2": 0.08}, {"member": "4 atoms", "note": "Its flat form's atoms differ in height by 1.6 Å, so that form isn't a level layer. Its own record lists doubts.", "r²SCAN+rVV10": 0.21, "PBEsol": 0.22, "rev-vdW-DF2": 0.13}, {"member": "5 atoms", "note": "Its flat form's atoms differ in height by 1.3 Å, so that form isn't a level layer. Its own record lists doubts.", "r²SCAN+rVV10": 0.09, "PBEsol": 0.12, "rev-vdW-DF2": 0.04}, {"member": "6 atoms", "note": "Its flat form's atoms differ in height by 2.0 Å, so that form isn't a level layer. Its own record lists doubts.", "r²SCAN+rVV10": 0.1, "PBEsol": 0.13, "rev-vdW-DF2": 0.04}], "agreement": {"margin": 0.04, "all methods": {"on_each_member's_sign": {"agree": 3, "disagree": 0, "too_close_to_tell": 2}, "on_each_pair's_order": {"agree": 6, "disagree": 0, "too_close_to_tell": 4}}, "PBEsol against r²SCAN+rVV10": {"on_each_member's_sign": {"agree": 5, "disagree": 0}, "on_each_pair's_order": {"agree": 8, "disagree": 0, "too_close_to_tell": 2}, "mean_difference": 0.01, "mean_absolute_difference_as_percent_of_the_mean_size": 9.7, "mean_absolute_difference_in_changes_between_members_as_percent_of_their_mean_size": 20.6}, "rev-vdW-DF2 against r²SCAN+rVV10": {"on_each_member's_sign": {"agree": 3, "disagree": 0, "too_close_to_tell": 2}, "on_each_pair's_order": {"agree": 6, "disagree": 0, "too_close_to_tell": 4}, "mean_difference": -0.08, "mean_absolute_difference_as_percent_of_the_mean_size": 43.0, "mean_absolute_difference_in_changes_between_members_as_percent_of_their_mean_size": 25.4}}}]}